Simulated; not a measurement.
{"formula": "RaTa6O16", "space_group": "Amm2", "property": "Bader charges", "method": {"name": "r²SCAN, with Bader's analysis of the density", "program": "our DFT code", "known_error": "In our tests on over 100 crystals, our DFT code's and VASP's mean charges of an element differed by 0.01 e in the median, and by about 0.3 e at most, in perchlorates, where our DFT code's match a calculation with all the electrons."}, "notes": ["Sites are numbered by element in the order of the structure's list, and are given only where an element's atoms differ by 0.05 e or more.", "A Bader charge is not an oxidation state: in a salt it's usually smaller, and in an alloy it also counts how the atoms share the space.", "Our own script averages the atoms' charges, and gives any maximum of the density on a bond between two like atoms of a non-metal or metalloid to those atoms.", "The values leave out spin–orbit coupling.", "The remaining notes are on the crystal's structure and ground state.", "Nearly all the compounds of Ra from which the hull is built are copies of like elements' compounds, so a missing competing phase is likelier than usual.", "The gap in r²SCAN is typically 20 to 30% too narrow, by our tests."], "values": {"mean_charges_e": {"Ra": 1.67, "Ta": 3.07, "O": -1.26}, "charges_of_unlike_sites_e": {"Ta1": 3.08, "Ta2": 3.04, "Ta3": 3.09, "Ta4": 3.06, "O1": -1.25, "O2": -1.19, "O3": -1.28, "O4": -1.33, "O5": -1.24, "O6": -1.23, "O7": -1.27, "O8": -1.3, "O9": -1.18, "O10": -1.29}, "mean_basin_volumes_Å3": {"Ra": 24.5, "Ta": 9.1, "O": 14.0}}, "structure": {"cell": {"a": 3.886, "b": 10.285, "c": 15.258}, "sites": [["Ra", "2a", 0, 0, 0.0023], ["Ta", "2b", 0.5, 0, 0.1996], ["Ta", "2b", 0.5, 0, 0.4117], ["Ta", "4e", 0.5, 0.1856, 0.5867], ["Ta", "4e", 0.5, 0.1862, 0.8335], ["O", "2a", 0, 0, 0.1923], ["O", "2a", 0, 0, 0.4081], ["O", "2b", 0.5, 0, 0.5458], ["O", "2b", 0.5, 0, 0.8755], ["O", "4d", 0, 0.1788, 0.8516], ["O", "4d", 0, 0.1915, 0.5835], ["O", "4e", 0.5, 0.1218, 0.2996], ["O", "4e", 0.5, 0.1274, 0.1023], ["O", "4e", 0.5, 0.151, 0.7129], ["O", "4e", 0.5, 0.2005, 0.4513]], "relaxed_in": "r²SCAN", "starting_structure": "a guess, made by putting other elements into another crystal's structure, with its cell estimated from like compounds, by learned potentials and a fit to DFT's volumes"}, "ground_state": {"method": "r²SCAN", "program": "our DFT code", "energy_above_hull_meV_per_atom": 14, "magnetic_order": "none"}, "run_times": {"this_property": ["Our DFT code, r²SCAN single point with Bader charges (23 atoms, 120 k-points): 77 s on 4 vCPUs (Intel Xeon)."]}}